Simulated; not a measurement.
{"series": "Reactions of Rh(CH2CHCH2)(CO) in the gas: oxidative addition", "what_changes": "the other molecule", "about": "These values are gathered from the members' own records, and the series may have further members that aren't given here. A pair of members is compared in the methods that have both. The methods disagree on it if two put it in opposite orders, each by more than any stated margin, and it's otherwise too close to tell if one is within that margin. Signs are counted likewise. A percentage is null where the mean size is within the margin. Agreement between methods doesn't show that they're right.", "quantities": [{"quantity": "the reaction's enthalpy at 298 K, in kJ/mol", "methods_and_checks": ["Single points in def2-TZVPD in PySCF, on ωB97X-D3(BJ) structures (or in a few cases ωB97X-V's) that the learned potential OrbMol-v2 proposed, with harmonic thermal terms. Each is one reaction of free molecules in the gas, which was listed by rule, and the pair may react faster in another way. Against measurements on small molecules, ωB97M-V missed three of our five marks. Its reaction enthalpies are off by 7 kJ/mol on average (8%) in 27 cases with no transition metal, which passed, and by 20 (24%) in 14 with one, which missed. Its 16 rates of abstraction are off threefold on average, which passed. Its 12 other rates are off twentyfold, and their changes between like cases by 106%, which missed. The worst are its only two of transition metals: Ti(NMe2)4 with NH3 is ten million times too slow, for no known reason, and Fe(CO)4 with H2, which changes spin, 20,000 times too fast. Its 20 activation energies are off by 7 kJ/mol (42%), which missed. In that order CCSD(T), which lacks that Ti case, is off by 6%, 16%, elevenfold, eightfold and 21%. Four more cases have no calculated rate. Nearly all the rates are of silanes and germanes, and none is of Mo, W, Ru, Rh or Ir, nor of an exchange between centres, a silylation, an addition to an oxo or a transfer of O."], "members": [{"member": "Rh(CH2CHCH2)(CO) + CH3CH2I → Rh(CH2CHCH2)(C2H5)I(CO)", "note": "Its own record has doubts.", "ωB97M-V": -134.4, "PW6B95-D3(BJ)": -130.6, "PBE0-D3(BJ)": -137.7, "r²SCAN-D4": -158.6}, {"member": "Rh(CH2CHCH2)(CO) + CH3OH → RhH(CH2CHCH2)(CH3O)(CO)", "note": "Its own record has doubts.", "ωB97M-V": 8.1, "PW6B95-D3(BJ)": 19.3, "PBE0-D3(BJ)": 11.8, "r²SCAN-D4": -21.5}, {"member": "Rh(CH2CHCH2)(CO) + Cl2 → Rh(CH2CHCH2)Cl2(CO)", "note": "Its own record has doubts.", "ωB97M-V": -291.1, "PW6B95-D3(BJ)": -283.1, "PBE0-D3(BJ)": -285.0, "r²SCAN-D4": -309.3}, {"member": "Rh(CH2CHCH2)(CO) + GeH4 → RhH(CH2CHCH2)(GeH3)(CO)", "note": "Its own record has doubts.", "ωB97M-V": -122.0, "PW6B95-D3(BJ)": -115.6, "PBE0-D3(BJ)": -127.8, "r²SCAN-D4": -137.9}, {"member": "Rh(CH2CHCH2)(CO) + H2O → RhH(CH2CHCH2)(OH)(CO)", "note": "Its own record has doubts.", "ωB97M-V": 12.7, "PW6B95-D3(BJ)": 24.6, "PBE0-D3(BJ)": 17.3, "r²SCAN-D4": -14.1}, {"member": "Rh(CH2CHCH2)(CO) + H2S → RhH(CH2CHCH2)(SH)(CO)", "note": "Its own record has doubts.", "ωB97M-V": -89.2, "PW6B95-D3(BJ)": -82.2, "PBE0-D3(BJ)": -95.9, "r²SCAN-D4": -116.4}, {"member": "Rh(CH2CHCH2)(CO) + HBr → RhH(CH2CHCH2)Br(CO)", "note": "Its own record has doubts.", "ωB97M-V": -127.4, "PW6B95-D3(BJ)": -117.7, "PBE0-D3(BJ)": -127.2, "r²SCAN-D4": -143.9}, {"member": "Rh(CH2CHCH2)(CO) + HCl → RhH(CH2CHCH2)Cl(CO)", "note": "Its own record has doubts.", "ωB97M-V": -102.0, "PW6B95-D3(BJ)": -91.4, "PBE0-D3(BJ)": -100.0, "r²SCAN-D4": -119.9}, {"member": "Rh(CH2CHCH2)(CO) + HF → RhH(CH2CHCH2)F(CO)", "note": "Its own record has doubts.", "ωB97M-V": -18.1, "PW6B95-D3(BJ)": -6.1, "PBE0-D3(BJ)": -9.8, "r²SCAN-D4": -42.6}, {"member": "Rh(CH2CHCH2)(CO) + HI → RhH(CH2CHCH2)I(CO)", "note": "Its own record has doubts.", "ωB97M-V": -146.0, "PW6B95-D3(BJ)": -138.7, "PBE0-D3(BJ)": -149.5, "r²SCAN-D4": -163.2}, {"member": "Rh(CH2CHCH2)(CO) + N2H4 → Rh(CH2CHCH2)(NH2)2(CO)", "note": "Its own record has doubts.", "ωB97M-V": -97.3, "PW6B95-D3(BJ)": -96.3, "PBE0-D3(BJ)": -99.8, "r²SCAN-D4": -146.6}, {"member": "Rh(CH2CHCH2)(CO) + NH3 → RhH(CH2CHCH2)(NH2)(CO)", "note": "Its own record has doubts.", "ωB97M-V": 10.1, "PW6B95-D3(BJ)": 20.8, "PBE0-D3(BJ)": 8.6, "r²SCAN-D4": -19.8}, {"member": "Rh(CH2CHCH2)(CO) + Si2H6 → Rh(CH2CHCH2)(SiH3)2(CO)", "note": "Its own record has doubts.", "ωB97M-V": -178.1, "PW6B95-D3(BJ)": -168.3, "PBE0-D3(BJ)": -176.6, "r²SCAN-D4": -189.4}, {"member": "Rh(CH2CHCH2)(CO) + SiH2Cl2 → Rh(CH2CHCH2)(SiH2Cl)Cl(CO)", "note": "Its own record has doubts.", "ωB97M-V": -104.4, "PW6B95-D3(BJ)": -101.6, "PBE0-D3(BJ)": -107.7, "r²SCAN-D4": -118.0}, {"member": "Rh(CH2CHCH2)(CO) + SiH2Cl2 → RhH(CH2CHCH2)(SiHCl2)(CO)", "note": "Its own record has doubts.", "ωB97M-V": -154.0, "PW6B95-D3(BJ)": -144.8, "PBE0-D3(BJ)": -157.4, "r²SCAN-D4": -166.9}, {"member": "Rh(CH2CHCH2)(CO) + SiH4 → RhH(CH2CHCH2)(SiH3)(CO)", "note": "Its own record has doubts.", "ωB97M-V": -130.2, "PW6B95-D3(BJ)": -123.1, "PBE0-D3(BJ)": -136.5, "r²SCAN-D4": -146.2}, {"member": "Rh(CH2CHCH2)(CO) + SiHCl3 → RhH(CH2CHCH2)(SiCl3)(CO)", "note": "Its own record has doubts.", "ωB97M-V": -157.1, "PW6B95-D3(BJ)": -147.5, "PBE0-D3(BJ)": -159.9, "r²SCAN-D4": -167.6}], "agreement": {"margin": 4.0, "all methods": {"on_each_member's_sign": {"agree": 14, "disagree": 3}, "on_each_pair's_order": {"agree": 120, "disagree": 3, "too_close_to_tell": 13}}, "PW6B95-D3(BJ) against ωB97M-V": {"on_each_member's_sign": {"agree": 17, "disagree": 0}, "on_each_pair's_order": {"agree": 129, "disagree": 1, "too_close_to_tell": 6}, "mean_difference": 8.12, "mean_absolute_difference_as_percent_of_the_mean_size": 7.3, "mean_absolute_difference_in_changes_between_members_as_percent_of_their_mean_size": 4.2}, "PBE0-D3(BJ) against ωB97M-V": {"on_each_member's_sign": {"agree": 17, "disagree": 0}, "on_each_pair's_order": {"agree": 127, "disagree": 0, "too_close_to_tell": 9}, "mean_difference": -0.747, "mean_absolute_difference_as_percent_of_the_mean_size": 3.5, "mean_absolute_difference_in_changes_between_members_as_percent_of_their_mean_size": 6.0}, "r²SCAN-D4 against ωB97M-V": {"on_each_member's_sign": {"agree": 14, "disagree": 3}, "on_each_pair's_order": {"agree": 123, "disagree": 3, "too_close_to_tell": 10}, "mean_difference": -21.3, "mean_absolute_difference_as_percent_of_the_mean_size": 19.2, "mean_absolute_difference_in_changes_between_members_as_percent_of_their_mean_size": 11.9}}}, {"quantity": "the enthalpy of the fastest path's highest saddle over the free reactants at 298 K, in kJ/mol", "methods_and_checks": ["Single points in def2-TZVPD in PySCF, on ωB97X-D3(BJ) structures (or in a few cases ωB97X-V's) that the learned potential OrbMol-v2 proposed, with harmonic thermal terms. Each is one reaction of free molecules in the gas, which was listed by rule, and the pair may react faster in another way. Against measurements on small molecules, ωB97M-V missed three of our five marks. Its reaction enthalpies are off by 7 kJ/mol on average (8%) in 27 cases with no transition metal, which passed, and by 20 (24%) in 14 with one, which missed. Its 16 rates of abstraction are off threefold on average, which passed. Its 12 other rates are off twentyfold, and their changes between like cases by 106%, which missed. The worst are its only two of transition metals: Ti(NMe2)4 with NH3 is ten million times too slow, for no known reason, and Fe(CO)4 with H2, which changes spin, 20,000 times too fast. Its 20 activation energies are off by 7 kJ/mol (42%), which missed. In that order CCSD(T), which lacks that Ti case, is off by 6%, 16%, elevenfold, eightfold and 21%. Four more cases have no calculated rate. Nearly all the rates are of silanes and germanes, and none is of Mo, W, Ru, Rh or Ir, nor of an exchange between centres, a silylation, an addition to an oxo or a transfer of O."], "members": [{"member": "Rh(CH2CHCH2)(CO) + CH3CH2I → Rh(CH2CHCH2)(C2H5)I(CO)", "note": "Its own record has doubts.", "ωB97M-V": -30.0, "PW6B95-D3(BJ)": -32.9, "PBE0-D3(BJ)": -40.9, "r²SCAN-D4": -56.1}, {"member": "Rh(CH2CHCH2)(CO) + CH3OH → RhH(CH2CHCH2)(CH3O)(CO)", "note": "Its own record has doubts.", "ωB97M-V": 45.2, "PW6B95-D3(BJ)": 50.2, "PBE0-D3(BJ)": 40.6, "r²SCAN-D4": 5.6}, {"member": "Rh(CH2CHCH2)(CO) + H2O → RhH(CH2CHCH2)(OH)(CO)", "note": "Its own record has doubts.", "ωB97M-V": 48.3, "PW6B95-D3(BJ)": 54.3, "PBE0-D3(BJ)": 45.8, "r²SCAN-D4": 14.7}, {"member": "Rh(CH2CHCH2)(CO) + H2S → RhH(CH2CHCH2)(SH)(CO)", "note": "Its own record has doubts.", "ωB97M-V": -80.1, "PW6B95-D3(BJ)": -78.2, "PBE0-D3(BJ)": -93.0, "r²SCAN-D4": -111.8}, {"member": "Rh(CH2CHCH2)(CO) + HF → RhH(CH2CHCH2)F(CO)", "note": "Its own record has doubts.", "ωB97M-V": 35.8, "PW6B95-D3(BJ)": 41.1, "PBE0-D3(BJ)": 35.8, "r²SCAN-D4": 2.5}, {"member": "Rh(CH2CHCH2)(CO) + N2H4 → Rh(CH2CHCH2)(NH2)2(CO)", "note": "Its own record has doubts.", "ωB97M-V": 73.2, "PW6B95-D3(BJ)": 66.3, "PBE0-D3(BJ)": 60.1, "r²SCAN-D4": 10.4}, {"member": "Rh(CH2CHCH2)(CO) + NH3 → RhH(CH2CHCH2)(NH2)(CO)", "note": "Its own record has doubts.", "ωB97M-V": 29.9, "PW6B95-D3(BJ)": 36.3, "PBE0-D3(BJ)": 23.4, "r²SCAN-D4": -2.8}, {"member": "Rh(CH2CHCH2)(CO) + Si2H6 → Rh(CH2CHCH2)(SiH3)2(CO)", "note": "Its own record has doubts.", "ωB97M-V": -126.5, "PW6B95-D3(BJ)": -123.3, "PBE0-D3(BJ)": -132.7, "r²SCAN-D4": -141.8}, {"member": "Rh(CH2CHCH2)(CO) + SiH2Cl2 → Rh(CH2CHCH2)(SiH2Cl)Cl(CO)", "note": "Its own record has doubts.", "ωB97M-V": -57.2, "PW6B95-D3(BJ)": -58.1, "PBE0-D3(BJ)": -63.0, "r²SCAN-D4": -70.9}], "agreement": {"margin": 4.0, "all methods": {"on_each_member's_sign": {"agree": 7, "disagree": 0, "too_close_to_tell": 2}, "on_each_pair's_order": {"agree": 33, "disagree": 1, "too_close_to_tell": 2}}, "PW6B95-D3(BJ) against ωB97M-V": {"on_each_member's_sign": {"agree": 9, "disagree": 0}, "on_each_pair's_order": {"agree": 35, "disagree": 0, "too_close_to_tell": 1}, "mean_difference": 1.9, "mean_absolute_difference_as_percent_of_the_mean_size": 7.3, "mean_absolute_difference_in_changes_between_members_as_percent_of_their_mean_size": 6.6}, "PBE0-D3(BJ) against ωB97M-V": {"on_each_member's_sign": {"agree": 9, "disagree": 0}, "on_each_pair's_order": {"agree": 35, "disagree": 0, "too_close_to_tell": 1}, "mean_difference": -6.94, "mean_absolute_difference_as_percent_of_the_mean_size": 11.9, "mean_absolute_difference_in_changes_between_members_as_percent_of_their_mean_size": 6.7}, "r²SCAN-D4 against ωB97M-V": {"on_each_member's_sign": {"agree": 7, "disagree": 0, "too_close_to_tell": 2}, "on_each_pair's_order": {"agree": 33, "disagree": 1, "too_close_to_tell": 2}, "mean_difference": -32.1, "mean_absolute_difference_as_percent_of_the_mean_size": 54.9, "mean_absolute_difference_in_changes_between_members_as_percent_of_their_mean_size": 19.7}}}]}